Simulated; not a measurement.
{"formula": "Ba4TiRu3O12", "space_group": "R-3m", "property": "orbital make-up of the electronic states", "method": {"name": "r²SCAN, with Löwdin's projections of the states", "program": "our DFT code", "known_error": "In our tests on 61 crystals, our DFT code and VASP agreed within 0.05 eV on a centre and 1 point on a share nine times in ten, but another choice of orbitals often changes a share by 10 to 60% of itself, and typically moves a centre by 0.1 eV, or by 0.3 for an early metal's d and 0.7 for a metal's p."}, "notes": ["Our DFT code projects the states on free atoms' orbitals, made orthogonal by Löwdin's method, and our own script averages over energy, so counts and shares are approximate.", "A shell's centre is the mean energy of the middle 80% of its filled states, over all its element's atoms, and its marks are the means around their 10% and 90% points. Its count includes its share of the bonds, so a formally empty shell has one too.", "What a shell has below the lowest energy that is counted, as in the 2s bands of N, O and F, is left out, so its count can be short.", "Energies are from the valence-band top, and states are counted down to −12 eV, or −17 for Ba 5p. A shell may have gaps between its marks, so its centre is a mean and needn't be a level. Weight in a distant band can pull a mark far out, and the centre too.", "The shares of the highest filled and the lowest empty state are means over any states that are degenerate with them. Those within 0.3 eV can differ, since a flatter band nearby can outweigh that state.", "The rest of the states lies in shells that aren't named, such as most elements' outer s, or in no orbital, as between the atoms. Most metals' empty p shells aren't projected on, so their neighbours' counts and shares take in part of that weight.", "The empty d shell of Ba is projected on for the shares, and not for the counts.", "The d shell of Ba is wide enough to take in part of the neighbours' states, so its weight in the filled states can be too high.", "These states are calculated without spin–orbit coupling, which would split Ba 5p.", "The remaining notes are on the crystal's structure and ground state.", "r²SCAN can choose the wrong magnetic order, or give one to a crystal that really has none."], "caution": "The crystal's structure or ground state is in some doubt; see the notes after the results.", "structure": {"cell": {"a": 5.729, "c": 28.514}, "sites": [["Ba", "6c", 0, 0, 0.1262], ["Ba", "6c", 0, 0, 0.289], ["Ti", "3a", 0, 0, 0], ["Ru", "3b", 0, 0, 0.5], ["Ru", "6c", 0, 0, 0.4109], ["O", "18h", 0.1556, 0.8444, 0.4547], ["O", "18h", 0.1645, 0.8355, 0.0391]], "relaxed_in": "r²SCAN", "starting_structure": "a guess, made by putting other elements into another crystal's structure, and relaxing or resizing it with learned potentials"}, "values": {"filled_shells": {"Ba 5p": {"electrons_per_atom": 5.9, "centre_eV": -12.03, "lower_mark_eV": -12.5, "upper_mark_eV": -10.6}, "Ti 3d": {"electrons_per_atom": 2.0, "centre_eV": -4.4, "lower_mark_eV": -6.3, "upper_mark_eV": -1.9}, "Ru 4d": {"electrons_per_atom": 5.9, "centre_eV": -3.78, "lower_mark_eV": -6.5, "upper_mark_eV": -0.2}, "O 2p": {"electrons_per_atom": 5.0, "centre_eV": -3.85, "lower_mark_eV": -6.2, "upper_mark_eV": -1.8}}, "shares_within_0.3_eV_of_the_valence_band_top_percent": {"Ru 4d": 64, "O 2p": 32, "Ba 5d": 2, "Ti 3d": 1, "the rest": 2}, "shares_within_0.3_eV_of_the_conduction_band_bottom_percent": {"Ru 4d": 59, "O 2p": 32, "Ti 3d": 4, "Ba 5d": 3, "the rest": 2}, "shares_of_the_highest_filled_state_percent": {"Ru 4d": 61, "O 2p": 36, "Ba 5d": 1, "the rest": 1}, "shares_of_the_lowest_empty_state_percent": {"Ru 4d": 57, "O 2p": 31, "Ti 3d": 6, "Ba 5d": 4, "the rest": 2}}, "ground_state": {"method": "r²SCAN", "program": "our DFT code", "energy_above_hull_meV_per_atom": 3, "magnetic_order": "antiferromagnetic"}, "notes_on_the_results": {"notes": ["The highest energy at which Ba 5p holds most of the states is −11.51 eV, and the next band begins 4.35 eV above that.", "The remaining notes are on the crystal's structure and ground state.", "Without a U, the gap in r²SCAN of a compound with moments on an open d shell can be several times too narrow.", "The ground state leaves out spin–orbit coupling, which is strong on Ru, and can change or remove the moments, and with them the order and any gap."]}, "run_times": {"this_property": ["Our DFT code, r²SCAN single point with density of states, 2 runs (20 atoms, 6×6×6 k-mesh, 12×12×12 k-mesh for the density of states, spin-polarised): 2.8 min each on 16 vCPUs (AMD EPYC).", "Of these, the runs added for the analysis of the shells (methods run: r²SCAN) used 45 vCPU-minutes.", "Of these, the runs added for the analysis of the band edges (methods run: r²SCAN) used 45 vCPU-minutes.", "A calculation may also rest on runs that weren't added for it."]}}